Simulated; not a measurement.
{"formula": "Sr2LaSb2", "space_group": "P-3m1", "property": "magnetic ground state among collinear orders", "method": {"name": "r²SCAN+rVV10", "program": "dft", "known_error": "On metals with no moment on V to Ni or in an f shell in our tests, it told rightly whether a magnet has a net moment or is an antiferromagnet in 4 of 7, gave moments to 7 of 18 that have no magnetic order, and made weak magnets' moments several times too large. Its competing phases and elements may have used any of our builds. Put on one zero, their energies agreed within 0.13 meV per atom in nine of ten, but about one magnetic run in fifty ended in another state."}, "notes": ["The moments are spins alone, and a site's is that within a sphere whose radius is about 0.4 of its atom's shortest bond.", "The values with spin–orbit coupling rest on a further run, with no atom moved and the spins started along c. All the others leave it out."], "caution": "Some of these results are doubtful; see the notes after them.", "structure": {"cell": {"a": 5.078, "c": 8.366}, "sites": [["La", "1a", 0, 0, 0], ["Sr", "2d", "1/3", "2/3", 0.3614], ["Sb", "2d", "1/3", "2/3", 0.7956]], "relaxed_in": "r²SCAN+rVV10", "starting_structure": "a guess, made by putting other elements into a known structure and scaling its cell"}, "values": {"magnetic_order": "ferromagnetic", "kind_of_order_is_decided_in_this_method": false, "net_moment_μB_per_formula_unit": 0.56, "magnetisation_T": 0.035, "site_moments_μB": {"La": 0.05, "Sr": 0.04}, "spin_polarisation_at_fermi_level_percent": -16, "with_spin_orbit": {"net_spin_moment_μB_per_formula_unit": 0.52}, "without_it_on_the_same_k_points": {"net_spin_moment_μB_per_formula_unit": 0.52}, "list_of_orders": [{"order": "parallel spins", "energy_meV_per_magnetic_atom": 0}, {"order": "no moments", "energy_meV_per_magnetic_atom": 23}]}, "ground_state": {"method": "r²SCAN+rVV10", "program": "dft", "energy_above_hull_meV_per_atom": 161}, "notes_on_the_results": {"notes": ["A rougher run with slight opposed spins ended close enough in energy to parallel spins that those may not be the lowest, so the kind of order isn't decided.", "By their coarse meshes of k-points, the list's energies can be several meV off.", "The polarisation is averaged over about 0.1 eV, and is negative since it favours the minority spin.", "DFT often gives a metal weak moments that the real one lacks, so this one's may not be real.", "This is the lowest state found from five collinear starts. The list's distances and energies, per La, are from rougher runs with fewer k-points, on the structure relaxed from parallel spins. With the two compared states relaxed and with the full k-points, the best other state lies 12.8 meV per La higher. Most of the moment lies outside the spheres of the atoms that count as magnetic, so these energies aren't couplings between those atoms' spins. One rougher run, whose opposed spins are slight within the atomic spheres, ended 4.8 meV per La above parallel spins, and isn't counted among the other states. So parallel spins may lead by less or not at all."]}}